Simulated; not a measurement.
{"formula": "Ti2RuPt5", "space_group": "Pbam", "property": "Bader charges", "method": {"name": "r²SCAN, with Bader's analysis of the density", "program": "our DFT code", "known_error": "In our tests on over 100 crystals, our DFT code's and VASP's mean charges of an element differed by 0.01 e in the median, and by about 0.3 e at most, in perchlorates, where our DFT code's match a calculation with all the electrons."}, "notes": ["A Bader charge is not an oxidation state: in a salt it's usually smaller, and in an alloy it also counts how the atoms share the space.", "Our own script averages the atoms' charges, and gives any maximum of the density on a bond between two like atoms of a non-metal or metalloid to those atoms.", "Electrons between the atoms, as in an electride, count as an atom's unless the density has a maximum there.", "The values leave out spin–orbit coupling."], "values": {"mean_charges_e": {"Ti": 1.65, "Ru": -0.12, "Pt": -0.64}, "mean_basin_volumes_Å3": {"Ti": 8.8, "Ru": 14.8, "Pt": 17.2}}, "structure": {"cell": {"a": 5.531, "b": 11.072, "c": 3.868}, "sites": [["Ti", "4g", 0.2355, 0.12, 0], ["Ru", "2b", 0, 0, 0.5], ["Pt", "2d", 0, 0.5, 0.5], ["Pt", "4g", 0.2516, 0.8773, 0], ["Pt", "4h", 0.0065, 0.7514, 0.5]], "relaxed_in": "r²SCAN", "starting_structure": "a guess, made by putting other elements into another crystal's structure, and relaxing or resizing it with learned potentials"}, "ground_state": {"method": "r²SCAN", "program": "our DFT code", "energy_above_hull_meV_per_atom": 0, "magnetic_order": "none"}, "run_times": {"this_property": ["Our DFT code, r²SCAN single point with Bader charges (16 atoms, 378 k-points): 19 s on 16 vCPUs (AMD EPYC)."]}}